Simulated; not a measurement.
{"series": "Paramagnetic Lu on a cation's site, where that cation's formal charge and the defect's charge add to +5, with S = 1", "what_changes": "the host or the site, and with them perhaps the atom that holds the spin", "about": "These values are gathered from the members' own records, and the series may have further members that aren't given here. A pair of members is compared in the methods that have both. The methods disagree on it if two put it in opposite orders, each by more than any stated margin, and it's otherwise too close to tell if one is within that margin. Signs are counted likewise. A percentage is null where the mean size is within the margin. Agreement between methods doesn't show that they're right.", "quantities": [{"quantity": "the isotropic hyperfine coupling of ¹⁷⁵Lu, in MHz", "methods_and_checks": ["These are calculated by DFT in VASP, in HSE06, a dielectric-dependent PBE0, r²SCAN and PBEsol, all at HSE06's static structure, with no spin–orbit coupling. Even in the hybrids, a small isotropic part can be off by tens of per cent or more for that reason, as each record's tests on radicals show. Each cell has one k-point. For the same spin density a coupling goes as 1/S. Against measured couplings, HSE06's median error in size was 7% for nuclei other than transition-metal guests' own, which passed our check, and 39% for those, which missed it: d³ and d⁵ ions were too small, and the d⁷ and d⁸ ions of Co, Ni and Cu too large."], "members": [{"member": "Lu_Hf(+1) in monoclinic HfO₂", "note": "perhaps not the lowest state", "HSE06": -19.6, "DD-PBE0": -19.2, "r²SCAN": -9.93, "PBEsol": -15.1}, {"member": "Lu_Hf(+1) in polar orthorhombic HfO₂", "note": "its own record has a further note; perhaps not the lowest state", "HSE06": -6.62, "DD-PBE0": -6.77, "r²SCAN": -3.91, "PBEsol": -7.14}], "agreement": {"margin": 1.0, "all methods": {"on_each_member's_sign": {"agree": 2, "disagree": 0}, "on_each_pair's_order": {"agree": 1, "disagree": 0}}, "DD-PBE0 against HSE06": {"on_each_member's_sign": {"agree": 2, "disagree": 0}, "on_each_pair's_order": {"agree": 1, "disagree": 0}, "mean_difference": 0.125, "mean_absolute_difference_as_percent_of_the_mean_size": 2.1, "mean_absolute_difference_in_changes_between_members_as_percent_of_their_mean_size": 4.2}, "r²SCAN against HSE06": {"on_each_member's_sign": {"agree": 2, "disagree": 0}, "on_each_pair's_order": {"agree": 1, "disagree": 0}, "mean_difference": 6.19, "mean_absolute_difference_as_percent_of_the_mean_size": 47.2, "mean_absolute_difference_in_changes_between_members_as_percent_of_their_mean_size": 53.6}, "PBEsol against HSE06": {"on_each_member's_sign": {"agree": 2, "disagree": 0}, "on_each_pair's_order": {"agree": 1, "disagree": 0}, "mean_difference": 1.99, "mean_absolute_difference_as_percent_of_the_mean_size": 19.1, "mean_absolute_difference_in_changes_between_members_as_percent_of_their_mean_size": 38.7}}}, {"quantity": "the net spin in the space that is nearer to the guest than to any other atom, in electrons", "methods_and_checks": ["These are calculated by DFT in VASP, in HSE06, a dielectric-dependent PBE0, r²SCAN and PBEsol, all at HSE06's static structure, with no spin–orbit coupling. Even in the hybrids, a small isotropic part can be off by tens of per cent or more for that reason, as each record's tests on radicals show. Each cell has one k-point. For the same spin density a coupling goes as 1/S. Against measured couplings, HSE06's median error in size was 7% for nuclei other than transition-metal guests' own, which passed our check, and 39% for those, which missed it: d³ and d⁵ ions were too small, and the d⁷ and d⁸ ions of Co, Ni and Cu too large."], "members": [{"member": "Lu_Hf(+1) in monoclinic HfO₂", "note": "perhaps not the lowest state", "HSE06": -0.002, "DD-PBE0": -0.001, "r²SCAN": 0.02, "PBEsol": 0.032}, {"member": "Lu_Hf(+1) in polar orthorhombic HfO₂", "note": "its own record has a further note; perhaps not the lowest state", "HSE06": 0.005, "DD-PBE0": 0.006, "r²SCAN": 0.015, "PBEsol": 0.019}], "agreement": {"margin": 0.02, "all methods": {"on_each_member's_sign": {"agree": 0, "disagree": 0, "too_close_to_tell": 2}, "on_each_pair's_order": {"agree": 0, "disagree": 0, "too_close_to_tell": 1}}, "DD-PBE0 against HSE06": {"on_each_member's_sign": {"agree": 0, "disagree": 0, "too_close_to_tell": 2}, "on_each_pair's_order": {"agree": 0, "disagree": 0, "too_close_to_tell": 1}, "mean_difference": 0.001, "mean_absolute_difference_as_percent_of_the_mean_size": null, "mean_absolute_difference_in_changes_between_members_as_percent_of_their_mean_size": null}, "r²SCAN against HSE06": {"on_each_member's_sign": {"agree": 0, "disagree": 0, "too_close_to_tell": 2}, "on_each_pair's_order": {"agree": 0, "disagree": 0, "too_close_to_tell": 1}, "mean_difference": 0.016, "mean_absolute_difference_as_percent_of_the_mean_size": null, "mean_absolute_difference_in_changes_between_members_as_percent_of_their_mean_size": null}, "PBEsol against HSE06": {"on_each_member's_sign": {"agree": 0, "disagree": 0, "too_close_to_tell": 2}, "on_each_pair's_order": {"agree": 0, "disagree": 0, "too_close_to_tell": 1}, "mean_difference": 0.024, "mean_absolute_difference_as_percent_of_the_mean_size": null, "mean_absolute_difference_in_changes_between_members_as_percent_of_their_mean_size": null}}}]}